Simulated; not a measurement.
{"series": "Au clusters on Mo(110)", "what_changes": "the number of atoms", "about": "These values are gathered from the members' own records, and the series may have further members that aren't given here. A pair of members is compared in the methods that have both. The methods disagree on it if two put it in opposite orders, each by more than any stated margin, and it's otherwise too close to tell if one is within that margin. Signs are counted likewise. A percentage is null where the mean size is within the margin. Agreement between methods doesn't show that they're right.", "quantities": [{"quantity": "heaped less flat, for the whole cluster (positive if flat is lower), in eV", "methods_and_checks": ["Slab DFT in our DFT code, on the lowest flat and heaped clusters that a search with learned potentials and DFT found. Each semilocal method relaxed those, and any hybrid's or VASP's values are single points. A positive binding is a gain. One that breaks or much stretches a bond of the slab counts as reacted, and is used only where no other was found, or where most clusters react. A cluster is heaped if an atom sits on top of others, or stands over 1.2 Å above one and clearly further from the slab, so an upright one counts. Any other is called flat, and can be tilted, puckered or even three-dimensional. Either may be a saddle. This method missed our own marks against measurements. In r²SCAN+rVV10, dimers' binding on metals had a median error of 47% (0.09 eV; always guessing the measured median gives 34%), too strong in 6 of 14, with the right sign in 10 of 11 changes over 0.1 eV. Lone atoms' binding, nearly all on metals, had a median error of 26% (0.53 eV; always guessing the measured median gives 15%), too strong in 21 of 26, with the right sign in 48 of 62 changes over 0.1 eV. Whether the flat cluster of six is the lower gave the observed wetting in 50 of 59 pairs, and wrongly said 'wets' in 9 and 'does not wet' in 0, while guessing that metals alone are wetted gets 50. No nitride, silica or passivated face was among these. The search can miss a form's lowest cluster, and the slab, its mesh or a sheet's cell can be too small. A search of twice the effort from another seed, on 25 random pairs whose surface mostly stays intact, ended over 0.1 eV lower for 8 of 129 structures and as much higher for 1 (by at most 1.2 eV, or 11% of that one's binding against free atoms). It found 6 forms that the first hadn't, and missed 3. With a denser mesh (and a metal one layer thicker) or a wider sheet, the binding per atom of 12 clusters of four against free atoms moved by at most 0.09 eV (2%). Heaped less flat moved by at most 0.11 eV (10% of its mean size), but for one case whose new search missed the lowest heap, by 2.0 eV."], "members": [{"member": "2 atoms", "r²SCAN+rVV10": 2.16, "RPBE": 1.57, "PBEsol": 2.09}, {"member": "3 atoms", "r²SCAN+rVV10": 1.35, "RPBE": 0.94, "PBEsol": 1.34}, {"member": "4 atoms", "note": "Its own record lists doubts.", "r²SCAN+rVV10": 0.95, "RPBE": 0.73, "PBEsol": 0.96}, {"member": "5 atoms", "note": "Its own record lists doubts.", "r²SCAN+rVV10": 0.91, "RPBE": 0.84, "PBEsol": 0.95}, {"member": "6 atoms", "note": "Its own record lists doubts.", "r²SCAN+rVV10": 0.94, "RPBE": 0.71, "PBEsol": 0.98}], "agreement": {"margin": 0.05, "all methods": {"on_each_member's_sign": {"agree": 5, "disagree": 0}, "on_each_pair's_order": {"agree": 7, "disagree": 0, "too_close_to_tell": 3}}, "RPBE against r²SCAN+rVV10": {"on_each_member's_sign": {"agree": 5, "disagree": 0}, "on_each_pair's_order": {"agree": 7, "disagree": 0, "too_close_to_tell": 3}, "mean_difference": -0.304, "mean_absolute_difference_as_percent_of_the_mean_size": 24.1, "mean_absolute_difference_in_changes_between_members_as_percent_of_their_mean_size": 42.3}, "PBEsol against r²SCAN+rVV10": {"on_each_member's_sign": {"agree": 5, "disagree": 0}, "on_each_pair's_order": {"agree": 7, "disagree": 0, "too_close_to_tell": 3}, "mean_difference": 0.002, "mean_absolute_difference_as_percent_of_the_mean_size": 2.7, "mean_absolute_difference_in_changes_between_members_as_percent_of_their_mean_size": 9.3}}}, {"quantity": "binding of the last atom, against a lone adatom, in eV", "methods_and_checks": ["Slab DFT in our DFT code, on the lowest flat and heaped clusters that a search with learned potentials and DFT found. Each semilocal method relaxed those, and any hybrid's or VASP's values are single points. A positive binding is a gain. One that breaks or much stretches a bond of the slab counts as reacted, and is used only where no other was found, or where most clusters react. A cluster is heaped if an atom sits on top of others, or stands over 1.2 Å above one and clearly further from the slab, so an upright one counts. Any other is called flat, and can be tilted, puckered or even three-dimensional. Either may be a saddle. This method missed our own marks against measurements. In r²SCAN+rVV10, dimers' binding on metals had a median error of 47% (0.09 eV; always guessing the measured median gives 34%), too strong in 6 of 14, with the right sign in 10 of 11 changes over 0.1 eV. Lone atoms' binding, nearly all on metals, had a median error of 26% (0.53 eV; always guessing the measured median gives 15%), too strong in 21 of 26, with the right sign in 48 of 62 changes over 0.1 eV. Whether the flat cluster of six is the lower gave the observed wetting in 50 of 59 pairs, and wrongly said 'wets' in 9 and 'does not wet' in 0, while guessing that metals alone are wetted gets 50. No nitride, silica or passivated face was among these. The search can miss a form's lowest cluster, and the slab, its mesh or a sheet's cell can be too small. A search of twice the effort from another seed, on 25 random pairs whose surface mostly stays intact, ended over 0.1 eV lower for 8 of 129 structures and as much higher for 1 (by at most 1.2 eV, or 11% of that one's binding against free atoms). It found 6 forms that the first hadn't, and missed 3. With a denser mesh (and a metal one layer thicker) or a wider sheet, the binding per atom of 12 clusters of four against free atoms moved by at most 0.09 eV (2%). Heaped less flat moved by at most 0.11 eV (10% of its mean size), but for one case whose new search missed the lowest heap, by 2.0 eV."], "members": [{"member": "2 atoms", "r²SCAN+rVV10": 0.07, "RPBE": -0.02, "PBEsol": 0.09}, {"member": "3 atoms", "r²SCAN+rVV10": 0.11, "RPBE": -0.09, "PBEsol": 0.15}, {"member": "4 atoms", "note": "Its own record lists doubts.", "r²SCAN+rVV10": 0.13, "RPBE": -0.01, "PBEsol": 0.16}, {"member": "5 atoms", "note": "Its own record lists doubts.", "r²SCAN+rVV10": 0.14, "RPBE": 0.05, "PBEsol": 0.18}, {"member": "6 atoms", "note": "Its own record lists doubts.", "r²SCAN+rVV10": 0.21, "RPBE": -0.18, "PBEsol": 0.23}], "agreement": {"margin": 0.05, "all methods": {"on_each_member's_sign": {"agree": 0, "disagree": 2, "too_close_to_tell": 3}, "on_each_pair's_order": {"agree": 1, "disagree": 5, "too_close_to_tell": 4}}, "RPBE against r²SCAN+rVV10": {"on_each_member's_sign": {"agree": 0, "disagree": 2, "too_close_to_tell": 3}, "on_each_pair's_order": {"agree": 1, "disagree": 4, "too_close_to_tell": 5}, "mean_difference": -0.182, "mean_absolute_difference_as_percent_of_the_mean_size": 137.9, "mean_absolute_difference_in_changes_between_members_as_percent_of_their_mean_size": 229.0}, "PBEsol against r²SCAN+rVV10": {"on_each_member's_sign": {"agree": 5, "disagree": 0}, "on_each_pair's_order": {"agree": 5, "disagree": 0, "too_close_to_tell": 5}, "mean_difference": 0.03, "mean_absolute_difference_as_percent_of_the_mean_size": 22.7, "mean_absolute_difference_in_changes_between_members_as_percent_of_their_mean_size": 19.4}}}, {"quantity": "energy per atom over the bulk metal, in eV", "methods_and_checks": ["Slab DFT in our DFT code, on the lowest flat and heaped clusters that a search with learned potentials and DFT found. Each semilocal method relaxed those, and any hybrid's or VASP's values are single points. A positive binding is a gain. One that breaks or much stretches a bond of the slab counts as reacted, and is used only where no other was found, or where most clusters react. A cluster is heaped if an atom sits on top of others, or stands over 1.2 Å above one and clearly further from the slab, so an upright one counts. Any other is called flat, and can be tilted, puckered or even three-dimensional. Either may be a saddle. This method missed our own marks against measurements. In r²SCAN+rVV10, dimers' binding on metals had a median error of 47% (0.09 eV; always guessing the measured median gives 34%), too strong in 6 of 14, with the right sign in 10 of 11 changes over 0.1 eV. Lone atoms' binding, nearly all on metals, had a median error of 26% (0.53 eV; always guessing the measured median gives 15%), too strong in 21 of 26, with the right sign in 48 of 62 changes over 0.1 eV. Whether the flat cluster of six is the lower gave the observed wetting in 50 of 59 pairs, and wrongly said 'wets' in 9 and 'does not wet' in 0, while guessing that metals alone are wetted gets 50. No nitride, silica or passivated face was among these. The search can miss a form's lowest cluster, and the slab, its mesh or a sheet's cell can be too small. A search of twice the effort from another seed, on 25 random pairs whose surface mostly stays intact, ended over 0.1 eV lower for 8 of 129 structures and as much higher for 1 (by at most 1.2 eV, or 11% of that one's binding against free atoms). It found 6 forms that the first hadn't, and missed 3. With a denser mesh (and a metal one layer thicker) or a wider sheet, the binding per atom of 12 clusters of four against free atoms moved by at most 0.09 eV (2%). Heaped less flat moved by at most 0.11 eV (10% of its mean size), but for one case whose new search missed the lowest heap, by 2.0 eV."], "members": [{"member": "2 atoms", "r²SCAN+rVV10": -0.36, "RPBE": -0.68, "PBEsol": -0.38}, {"member": "3 atoms", "r²SCAN+rVV10": -0.38, "RPBE": -0.65, "PBEsol": -0.42}, {"member": "4 atoms", "note": "Its own record lists doubts.", "r²SCAN+rVV10": -0.4, "RPBE": -0.66, "PBEsol": -0.44}, {"member": "5 atoms", "note": "Its own record lists doubts.", "r²SCAN+rVV10": -0.41, "RPBE": -0.68, "PBEsol": -0.45}, {"member": "6 atoms", "note": "Its own record lists doubts.", "r²SCAN+rVV10": -0.43, "RPBE": -0.65, "PBEsol": -0.47}], "agreement": {"margin": 0.04, "all methods": {"on_each_member's_sign": {"agree": 5, "disagree": 0}, "on_each_pair's_order": {"agree": 0, "disagree": 0, "too_close_to_tell": 10}}, "RPBE against r²SCAN+rVV10": {"on_each_member's_sign": {"agree": 5, "disagree": 0}, "on_each_pair's_order": {"agree": 0, "disagree": 0, "too_close_to_tell": 10}, "mean_difference": -0.268, "mean_absolute_difference_as_percent_of_the_mean_size": 67.7, "mean_absolute_difference_in_changes_between_members_as_percent_of_their_mean_size": null}, "PBEsol against r²SCAN+rVV10": {"on_each_member's_sign": {"agree": 5, "disagree": 0}, "on_each_pair's_order": {"agree": 3, "disagree": 0, "too_close_to_tell": 7}, "mean_difference": -0.036, "mean_absolute_difference_as_percent_of_the_mean_size": 9.1, "mean_absolute_difference_in_changes_between_members_as_percent_of_their_mean_size": null}}}]}